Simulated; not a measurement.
{"series": "Wet etching by F⁻, with 3 further water molecules: Si(OH)₃ bound to a glass's dopant through O", "what_changes": "the group that leaves", "about": "These values are gathered from the members' own records, and the series may have further members that aren't given here. A pair of members is compared in the methods that have both. The methods disagree on it if two put it in opposite orders, each by more than any stated margin, and it's otherwise too close to tell if one is within that margin. Signs are counted likewise. A percentage is null where the mean size is within the margin. Agreement between methods doesn't show that they're right.", "quantities": [{"quantity": "the free-energy barrier at 25 °C, in kJ/mol, as the largest rise from the separate reactants, their complex or an intermediate", "methods_and_checks": ["Each cluster is a free molecule, whose name gives the bond that breaks after a dash, or as atoms 1 and 2 of its SMILES, and one step's rate isn't a film's etch rate. The functionals' values are def2-TZVPD single points by PySCF 2.15.1, in SMD water unless another continuum is named, on B3LYP-D4's structures, which a learned potential proposed, and with B3LYP-D4's vibrations. Any CCSD(T) is Psi4 1.11's DLPNO, with MP2's correction to the basis limit and ωB97M-V's solvation. The separate reactants are the cluster alone, and the etchant with its waters, each at 1 mol/L but for water, which is pure. Every method's barrier is along the path whose top is the lowest found by ωB97M-V, though it may start from a minimum beside that path, and every method's highest free energy is on that same path, which needn't be the lowest by the other methods. These calculations missed their check against measurements. ωB97M-V's barriers are 13 kJ/mol (17%) off on average for molecules in water, and order 49 of 53 clearly different pairs rightly, but its differences are about as far off as the measured ones are large. Against films' etch rates it's 27 kJ/mol (30%) off for Si, Ge and their compounds, and 44 (54%) too low for metals' oxides. It orders only 24 of 35 clear pairs of films rightly, and wrongly makes nitride faster than silica in dilute HF, and Ge slower than Si in H₂O₂."], "members": [{"member": "Si(OH)₃–OSi(OH)₃", "note": "Associative.", "ωB97M-V": 54.3, "PBE0-D3(BJ)": 62.9, "r²SCAN-D4": 57.6, "LC-ωPBE-D3(BJ)": 63.0, "CCSD(T)": 52.8, "ωB97M-V in C-PCM": 54.6}, {"member": "Si(OH)₃–OB(OH)₂", "note": "Associative.", "ωB97M-V": 45.3, "PBE0-D3(BJ)": 47.4, "r²SCAN-D4": 39.0, "LC-ωPBE-D3(BJ)": 56.5, "CCSD(T)": 46.4, "ωB97M-V in C-PCM": 41.2}, {"member": "Si(OH)₃–OB(OH)₃⁻", "note": "Associative. Its record lists a doubt.", "ωB97M-V": 81.0, "PBE0-D3(BJ)": 82.4, "r²SCAN-D4": 69.1, "LC-ωPBE-D3(BJ)": 91.3, "ωB97M-V in C-PCM": 73.9}, {"member": "Si(OH)₃–OPO(OH)₂", "note": "Associative.", "ωB97M-V": 28.4, "PBE0-D3(BJ)": 35.0, "r²SCAN-D4": 30.6, "LC-ωPBE-D3(BJ)": 29.8, "CCSD(T)": 32.6, "ωB97M-V in C-PCM": 29.1}, {"member": "Si(OH)₃–OAs(OH)₂", "note": "Associative.", "ωB97M-V": 42.4, "PBE0-D3(BJ)": 44.4, "r²SCAN-D4": 34.0, "LC-ωPBE-D3(BJ)": 49.4, "ωB97M-V in C-PCM": 36.0}], "agreement": {"margin": 4.0, "all methods": {"on_each_member's_sign": {"agree": 5, "disagree": 0}, "on_each_pair's_order": {"agree": 8, "disagree": 0, "too_close_to_tell": 2}}, "PBE0-D3(BJ) against ωB97M-V": {"on_each_member's_sign": {"agree": 5, "disagree": 0}, "on_each_pair's_order": {"agree": 9, "disagree": 0, "too_close_to_tell": 1}, "mean_difference": 4.14, "mean_absolute_difference_as_percent_of_the_mean_size": 8.2, "mean_absolute_difference_in_changes_between_members_as_percent_of_their_mean_size": 16.2}, "r²SCAN-D4 against ωB97M-V": {"on_each_member's_sign": {"agree": 5, "disagree": 0}, "on_each_pair's_order": {"agree": 8, "disagree": 0, "too_close_to_tell": 2}, "mean_difference": -4.22, "mean_absolute_difference_as_percent_of_the_mean_size": 12.8, "mean_absolute_difference_in_changes_between_members_as_percent_of_their_mean_size": 35.0}, "LC-ωPBE-D3(BJ) against ωB97M-V": {"on_each_member's_sign": {"agree": 5, "disagree": 0}, "on_each_pair's_order": {"agree": 9, "disagree": 0, "too_close_to_tell": 1}, "mean_difference": 7.72, "mean_absolute_difference_as_percent_of_the_mean_size": 15.4, "mean_absolute_difference_in_changes_between_members_as_percent_of_their_mean_size": 19.6}, "ωB97M-V in C-PCM against ωB97M-V": {"on_each_member's_sign": {"agree": 5, "disagree": 0}, "on_each_pair's_order": {"agree": 9, "disagree": 0, "too_close_to_tell": 1}, "mean_difference": -3.32, "mean_absolute_difference_as_percent_of_the_mean_size": 7.4, "mean_absolute_difference_in_changes_between_members_as_percent_of_their_mean_size": 19.0}, "CCSD(T) against ωB97M-V": {"on_each_member's_sign": {"agree": 3, "disagree": 0}, "on_each_pair's_order": {"agree": 3, "disagree": 0}, "mean_difference": 1.27, "mean_absolute_difference_as_percent_of_the_mean_size": 5.3, "mean_absolute_difference_in_changes_between_members_as_percent_of_their_mean_size": 22.0}}}, {"quantity": "the path's highest free energy above the separate reactants at 25 °C, in kJ/mol", "methods_and_checks": ["Each cluster is a free molecule, whose name gives the bond that breaks after a dash, or as atoms 1 and 2 of its SMILES, and one step's rate isn't a film's etch rate. The functionals' values are def2-TZVPD single points by PySCF 2.15.1, in SMD water unless another continuum is named, on B3LYP-D4's structures, which a learned potential proposed, and with B3LYP-D4's vibrations. Any CCSD(T) is Psi4 1.11's DLPNO, with MP2's correction to the basis limit and ωB97M-V's solvation. The separate reactants are the cluster alone, and the etchant with its waters, each at 1 mol/L but for water, which is pure. Every method's barrier is along the path whose top is the lowest found by ωB97M-V, though it may start from a minimum beside that path, and every method's highest free energy is on that same path, which needn't be the lowest by the other methods. These calculations missed their check against measurements. ωB97M-V's barriers are 13 kJ/mol (17%) off on average for molecules in water, and order 49 of 53 clearly different pairs rightly, but its differences are about as far off as the measured ones are large. Against films' etch rates it's 27 kJ/mol (30%) off for Si, Ge and their compounds, and 44 (54%) too low for metals' oxides. It orders only 24 of 35 clear pairs of films rightly, and wrongly makes nitride faster than silica in dilute HF, and Ge slower than Si in H₂O₂."], "members": [{"member": "Si(OH)₃–OSi(OH)₃", "ωB97M-V": 49.9, "PBE0-D3(BJ)": 49.4, "r²SCAN-D4": 39.9, "LC-ωPBE-D3(BJ)": 61.9, "CCSD(T)": 52.6, "ωB97M-V in C-PCM": 40.8}, {"member": "Si(OH)₃–OB(OH)₂", "ωB97M-V": 45.3, "PBE0-D3(BJ)": 47.4, "r²SCAN-D4": 36.5, "LC-ωPBE-D3(BJ)": 56.5, "CCSD(T)": 46.4, "ωB97M-V in C-PCM": 39.7}, {"member": "Si(OH)₃–OB(OH)₃⁻", "ωB97M-V": 81.0, "PBE0-D3(BJ)": 82.4, "r²SCAN-D4": 69.1, "LC-ωPBE-D3(BJ)": 91.3, "ωB97M-V in C-PCM": 73.9}, {"member": "Si(OH)₃–OPO(OH)₂", "ωB97M-V": -2.2, "PBE0-D3(BJ)": -4.2, "r²SCAN-D4": -11.9, "LC-ωPBE-D3(BJ)": 3.5, "CCSD(T)": 5.2, "ωB97M-V in C-PCM": -12.2}, {"member": "Si(OH)₃–OAs(OH)₂", "ωB97M-V": 42.4, "PBE0-D3(BJ)": 44.4, "r²SCAN-D4": 33.3, "LC-ωPBE-D3(BJ)": 49.4, "ωB97M-V in C-PCM": 31.7}], "agreement": {"margin": 4.0, "all methods": {"on_each_member's_sign": {"agree": 4, "disagree": 1}, "on_each_pair's_order": {"agree": 8, "disagree": 0, "too_close_to_tell": 2}}, "PBE0-D3(BJ) against ωB97M-V": {"on_each_member's_sign": {"agree": 4, "disagree": 0, "too_close_to_tell": 1}, "on_each_pair's_order": {"agree": 8, "disagree": 0, "too_close_to_tell": 2}, "mean_difference": 0.6, "mean_absolute_difference_as_percent_of_the_mean_size": 3.6, "mean_absolute_difference_in_changes_between_members_as_percent_of_their_mean_size": 6.2}, "r²SCAN-D4 against ωB97M-V": {"on_each_member's_sign": {"agree": 4, "disagree": 0, "too_close_to_tell": 1}, "on_each_pair's_order": {"agree": 8, "disagree": 0, "too_close_to_tell": 2}, "mean_difference": -9.9, "mean_absolute_difference_as_percent_of_the_mean_size": 22.4, "mean_absolute_difference_in_changes_between_members_as_percent_of_their_mean_size": 4.1}, "LC-ωPBE-D3(BJ) against ωB97M-V": {"on_each_member's_sign": {"agree": 4, "disagree": 0, "too_close_to_tell": 1}, "on_each_pair's_order": {"agree": 9, "disagree": 0, "too_close_to_tell": 1}, "mean_difference": 9.24, "mean_absolute_difference_as_percent_of_the_mean_size": 20.9, "mean_absolute_difference_in_changes_between_members_as_percent_of_their_mean_size": 9.7}, "ωB97M-V in C-PCM against ωB97M-V": {"on_each_member's_sign": {"agree": 4, "disagree": 0, "too_close_to_tell": 1}, "on_each_pair's_order": {"agree": 8, "disagree": 0, "too_close_to_tell": 2}, "mean_difference": -8.5, "mean_absolute_difference_as_percent_of_the_mean_size": 19.2, "mean_absolute_difference_in_changes_between_members_as_percent_of_their_mean_size": 7.5}, "CCSD(T) against ωB97M-V": {"on_each_member's_sign": {"agree": 2, "disagree": 0, "too_close_to_tell": 1}, "on_each_pair's_order": {"agree": 3, "disagree": 0}, "mean_difference": 3.73, "mean_absolute_difference_as_percent_of_the_mean_size": 11.5, "mean_absolute_difference_in_changes_between_members_as_percent_of_their_mean_size": 12.1}}}]}